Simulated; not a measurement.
{"film": "amorphous In–Ga–Zn oxide (In:Ga:Zn = 2:1:1)", "defect": "one added Cl", "series": "Added Cl atoms in amorphous In–Ga–Zn oxide (In:Ga:Zn = 2:1:1), from site to site", "method": "Plane-wave PAW DFT in our DFT code, at the one k-point (¼, ¼, ¼) and at the film's own fixed lattice. r²SCAN found the structures, with the middle of a smooth cutoff at 330 eV in the searches and then at 540 eV. HSE06, DD-PBE0 and HISS are single points at those structures, at 510 eV. DD-PBE0 has 1/ε∞ = 0.267 of exact exchange, by the film's calculated ε∞, and HISS is a double range-separated hybrid. An even number of electrons was relaxed without spin, and then tested for a lower magnetic state in r²SCAN, but not in the hybrids. \"HSE06, relaxed\" is no single point, but has each structure converged again in HSE06. At each charge DFT relaxed starting structures about the site. Where a first round of those gave a form of the wanted sort, with an even number of electrons, a learned potential proposed more. The lowest form of that sort was taken, which needn't be the lowest in the cell. Where hops were searched, it then settled, step by step, into any lower minimum that it reaches with its charge kept, either over less than 0.2 eV or, if that minimum is no hop away, by a way no higher than its lowest hop. The film wasn't annealed about it. Only the ion Cl⁻ was searched, between the film's atoms or in the place of an O that it pushes out. The first starts lay within about 3.5 Å of the chosen O, and were followed wherever they relaxed to. A hop moves the defect by over 1.5 Å, or changes which anions are bonded to each other. It keeps its charge all the way, and in r²SCAN has a barrier back of at least 0.15 eV. Ways on which the charge leaves for a band weren't aimed at, and don't count. A move of under 2.5 Å counts only if the ion both loses a metal and gains one. Changing places with an O was hardly searched. A hop may only cross the void that it's in, and leaving that can take several times as much, so the lowest doesn't show how mobile it is. A hop's barrier is r²SCAN's highest saddle over the start, with no zero-point energy or correction for images. Where it has several, those within 0.1 eV of that one were tested too, and some lower ones, as where its prefactor is large. Its rate adds the waiting time over any of them that lengthens the wait by a quarter or more in some method. An untested one may still be the slowest. A rate is along that one way, and counts no time in any minimum but the start. A hop's end may fall further. A single hop may be undone, so these aren't the activation energies of diffusion. Climbing-image nudged elastic bands (NEBs) ran towards the likeliest neighbouring minima. A saddle was sought at each hump, and any that converged was relaxed down both sides, until saddles, or NEBs with no hump, joined the two ends, or a few rounds had run. The lowest hops found are given, with each sort of end in turn. Rates are from harmonic transition-state theory with quantum modes and no thermal expansion, times Skodje and Truhlar's tunnelling factor for a parabolic barrier. A prefactor is one saddle's rate divided by exp(−barrier/kT), so it includes the zero-point energy, which the barrier leaves out. Every method's rate has r²SCAN's prefactor, in which any other mode within 15 cm⁻¹ of zero counts as 15. The modes are the whole cell's, at the lower cutoff. Structures and charges are r²SCAN's. A way that was still unjoined after a few rounds of NEBs was dropped, unless those put it under every joined hop, in which case more were run. In, Ga and Zn count as bonded to O, F or N within 2.65, 2.35 and 2.5 Å, and to Cl within 0.35 more. Two anions are bonded within 2.1 Å, or 2.3 with Cl. A metal's count of O leaves out an added O₂. Its bond to O is broken or made if it passes that length by 0.15 Å on both sides.", "film's_making": "The film is modelled by 8 cubic, periodic and stoichiometric cells of 171 atoms, with no surface and no hydrogen of their own. A learned potential cooled each from a melt, at 10 K/ps from 1,900 to 700 K, at no pressure. r²SCAN relaxed the cells to zero pressure, though a cube keeps a shear stress of about 1 GPa, and aged them: it put a vacancy (neutral, and +2) or a proton at each O, or a hydride beside each metal atom, relaxed, undid that and relaxed again, and kept any form that was over 0.04 eV lower with no O–O or metal–metal bond. A wider search can still find lower ones. A sputtered or ALD film isn't made so, and its structure may differ.", "known_errors": "At 14 sites of seven such defects in two compositions, r²SCAN's search was repeated with about twice the starts and paths. Two, of F and Cl in an O's place, found lower starts and hadn't ended. Of the others' 14 lowest barriers, eight stayed within 0.05 eV, and six fell, by 3 to 23%, so a lower hop is often missed. Converged again in cells four times as large, in r²SCAN at the lower cutoff, 13 barriers moved by 0.06 eV (root mean square; 4% of their mean), and one of them by about 20%. Another, which moves 26 atoms, didn't converge there. At the same structures, 94 r²SCAN barriers, none of them O₂'s, differed in VASP by 0.05 eV (root mean square; 4% of their mean), and the oxide ion's by 9%. Against the RPA at the same structures, 131 barriers of F, Cl, N₂ and the oxide ion differed by 8% in r²SCAN, 4% in HSE06, 5% in DD-PBE0 and 14% in HISS (root mean squares, over their mean of 1.3 eV). These defects' prefactors weren't tested, and nor was the harmonic approximation.", "lab_check": "We know of no measured barrier or rate that is surely this defect's, so these values are unchecked.", "cell": {"atoms": "In36 Ga18 Zn18 O99", "side_Å": 13.11, "film's_density_g/cm³": 6.1}, "site": "cell 7, site 160, an O that was chosen at random, apart from its cell's others", "charges": [{"charge": "−1", "start": {"it_is": "a chloride ion", "its_anions": [{"atom": "Cl", "its_metals_(and_how_many_O_each_has)": "Zn at 2.30 Å (4 O), In at 2.74 Å (5 O), In at 2.85 Å (4 O)", "Bader_charge_e": -0.67}]}, "search": "42 relaxations at neighbouring places, 44 NEBs and 33 saddles, some of which may be the same", "hops": [{"hop": "Cl moves to another place", "its_move_Å": 1.89, "its_metals": {"kept": "InZn", "lost": "In", "gained": "In"}, "saddles_on_the_way": 4, "at_the_highest": "a rearrangement on the way", "film's_change": {"furthest_move": "O by 2.17 Å", "move_over_0.5_Å": "24 O, 1 Cl, 9 In, 3 Zn and 3 Ga", "bonds_broken": "10 In–O, 1 Ga–O and 3 Zn–O", "bonds_made": "13 In–O, 3 Ga–O and 3 Zn–O"}, "saddle": {"its_unstable_mode_moves_most": "O", "its_anions": [{"atom": "Cl", "its_metals_(and_how_many_O_each_has)": "Zn at 2.37 Å (3 O), In at 2.65 Å (4 O), In at 2.72 Å (4 O)", "Bader_charge_e": -0.67}], "moving_O's_metals": "Zn at 1.89 Å (3 O), In at 2.11 Å (6 O), In at 2.15 Å (5 O)", "atoms_within_3.5_Å_of_the_moving_O_xyz": "O 0.00 0.00 0.00; Zn 1.48 -0.11 -1.17; In -1.60 -1.09 0.82; In 0.84 1.07 1.66; O -0.64 -0.05 2.62; O 0.37 2.67 0.30; In -1.49 2.25 -0.53; O -2.52 1.13 0.90; O -1.39 -2.47 -0.92; O 0.85 -0.93 -2.72; O 2.48 1.51 -1.36; In -1.12 -1.46 -2.76", "imaginary_wavenumber_cm⁻¹": 54}, "end": {"it_is": "a chloride ion", "its_anions": [{"atom": "Cl", "its_metals_(and_how_many_O_each_has)": "Zn at 2.55 Å (4 O), In at 2.62 Å (4 O), In at 2.64 Å (4 O)", "Bader_charge_e": -0.66}]}, "end_over_the_start_eV": {"r²SCAN": 1.61, "HSE06": 1.71, "DD-PBE0": 1.73, "HISS": 1.95, "HSE06, relaxed": 1.74}, "barrier_eV": {"r²SCAN": 1.88, "HSE06": 2.0, "DD-PBE0": 2.01, "HISS": 2.21, "HSE06, relaxed": 2.02}, "barrier's_range_across_methods": {"eV": 0.34, "percent_of_their_mean": 17}, "zero-point_change_eV": -0.02, "rates": {"100 °C": {"prefactor_THz": 48.0, "log10_of_the_rate_per_second": {"r²SCAN": -11.7, "HSE06": -13.4, "DD-PBE0": -13.5, "HISS": -16.2, "HSE06, relaxed": -13.7}, "range_in_decades": 4.5}, "250 °C": {"prefactor_THz": 46.0, "log10_of_the_rate_per_second": {"r²SCAN": -4.4, "HSE06": -5.6, "DD-PBE0": -5.7, "HISS": -7.7, "HSE06, relaxed": -5.8}, "range_in_decades": 3.2}, "400 °C": {"prefactor_THz": 45.0, "log10_of_the_rate_per_second": {"r²SCAN": -0.4, "HSE06": -1.3, "DD-PBE0": -1.4, "HISS": -2.9, "HSE06, relaxed": -1.5}, "range_in_decades": 2.5}}, "notes": ["Much of the cell rearranges on the way, so its barrier and prefactor may depend strongly on the cell's size."]}, {"hop": "Cl moves to another place", "its_move_Å": 2.46, "its_metals": {"kept": "Zn", "lost": "In2", "gained": "In2"}, "saddles_on_the_way": 3, "film's_change": {"furthest_move": "O by 3.84 Å", "move_over_0.5_Å": "6 O, 1 Cl, 2 In and 2 Zn", "bonds_broken": "7 In–O and 1 Zn–O", "bonds_made": "6 In–O and 3 Zn–O"}, "saddle": {"its_unstable_mode_moves_most": "O", "its_anions": [{"atom": "Cl", "its_metals_(and_how_many_O_each_has)": "Zn at 2.32 Å (3 O), In at 2.55 Å (5 O), In at 2.86 Å (4 O)", "Bader_charge_e": -0.65}], "moving_O's_metals": "Zn at 1.89 Å (3 O), In at 2.08 Å (5 O), In at 2.12 Å (6 O)", "atoms_within_3.5_Å_of_the_moving_O_xyz": "O 0.00 0.00 0.00; Zn 1.18 -0.02 -1.47; In 0.70 1.35 1.41; In -1.81 -0.94 0.58; O -0.89 0.22 2.40; O 0.41 2.61 -0.43; O -0.24 0.30 -2.78; In -1.52 2.15 -1.01; Cl 0.83 -2.30 -1.41; O -2.64 1.14 0.39; O -2.07 -2.33 -1.27; O 2.33 1.37 -2.18", "imaginary_wavenumber_cm⁻¹": 86}, "end": {"it_is": "a chloride ion", "its_anions": [{"atom": "Cl", "its_metals_(and_how_many_O_each_has)": "Zn at 2.34 Å (4 O), In at 2.65 Å (5 O), In at 2.88 Å (4 O)", "Bader_charge_e": -0.66}]}, "end_over_the_start_eV": {"r²SCAN": 0.91, "HSE06": 0.78, "DD-PBE0": 0.77, "HISS": 0.71, "HSE06, relaxed": 0.81}, "barrier_eV": {"r²SCAN": 2.57, "HSE06": 2.53, "DD-PBE0": 2.54, "HISS": 2.62, "HSE06, relaxed": 2.53}, "barrier's_range_across_methods": {"eV": 0.09, "percent_of_their_mean": 4}, "zero-point_change_eV": 0.0, "other_saddles_that_slow_it": [{"over_r²SCAN's_highest_eV": {"r²SCAN": -0.03, "HSE06": 0.01, "DD-PBE0": 0.03, "HISS": 0.13}, "imaginary_wavenumber_cm⁻¹": 132, "zero-point_change_eV": -0.03, "prefactor_THz": {"100 °C": 59.0, "250 °C": 56.0, "400 °C": 55.0}}], "rates": {"100 °C": {"prefactor_THz": 15.0, "log10_of_the_rate_per_second": {"r²SCAN": -21.5, "HSE06": -21.2, "DD-PBE0": -21.3, "HISS": -23.4, "HSE06, relaxed": -21.1}, "range_in_decades": 2.3}, "250 °C": {"prefactor_THz": 17.0, "log10_of_the_rate_per_second": {"r²SCAN": -11.6, "HSE06": -11.3, "DD-PBE0": -11.4, "HISS": -12.8, "HSE06, relaxed": -11.3}, "range_in_decades": 1.6}, "400 °C": {"prefactor_THz": 18.0, "log10_of_the_rate_per_second": {"r²SCAN": -6.0, "HSE06": -5.9, "DD-PBE0": -5.9, "HISS": -7.0, "HSE06, relaxed": -5.8}, "range_in_decades": 1.2}}, "notes": ["Its rates count the other saddle given too, while the barrier and the prefactor beside them are those of r²SCAN's highest alone. A height over it is from single points at both saddles, as the search left them, with spin tested only at a narrow gap. Relaxed HSE06 takes HSE06's.", "Much of the cell rearranges on the way, so its barrier and prefactor may depend strongly on the cell's size."]}], "barriers_of_the_other_hops_that_were_found,_in_r²SCAN_at_the_lower_cutoff_eV": [2.83], "notes": ["While its hops were searched, it settled 0.10 eV under the first search's lowest form, in r²SCAN, and they start from there."]}], "note_on_the_runs": "A run of rough relaxations has up to four, with the time of all and the steps of the longest.", "run_times": ["rough r²SCAN relaxations of a search, in our DFT code, 12 runs (172 atoms): 180 to 1,716 s each on 4 vCPUs (AMD EPYC, Intel Xeon).", "rough r²SCAN bands, with their saddles and descents, in our DFT code, 44 runs (172 atoms): 266 to 8,503 s each on 4 vCPUs (AMD EPYC, Intel Xeon).", "r²SCAN saddle search and single point, in our DFT code, 2 runs (172 atoms): 222 to 372 s each on 8 vCPUs (AMD EPYC, Intel Xeon).", "single points in HSE06, DD-PBE0, HISS, with the search for lower states, in our DFT code, 4 runs (172 atoms): 46 to 51 s each on one H100.", "HSE06 saddle search and single point, in our DFT code, 2 runs (172 atoms): 39 to 52 s each on one H100.", "r²SCAN relaxation and single point, in our DFT code, 2 runs (172 atoms): 181 to 329 s each on 8 vCPUs (AMD EPYC, Intel Xeon).", "HSE06 relaxation and single point, in our DFT code, 2 runs (172 atoms): 24 to 26 s each on one H100.", "the whole cell's rough r²SCAN force constants, by finite differences, in our DFT code, 4 runs (172 atoms): 182 to 226 s each on one H100.", "single points in r²SCAN, HSE06, DD-PBE0, HISS, with the search for lower states, in our DFT code, 2 runs (172 atoms): 45 to 58 s each on one H100."]}